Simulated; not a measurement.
{"property": "energy of slip along a plane", "host": "ZnS", "host_structure": "zinc-blende", "slip": "slip by 1/2[1 -1 0] on (1 1 1), in the shuffle set", "condition": "−3% of normal strain", "series": ["The slip by 1/2[1 -1 0] on (1 1 1), in the shuffle set in zinc-blende ZnS, by normal strain"], "definition": "It's the generalised stacking-fault energy: the excess over the perfect crystal, for each unit of area, as the crystal above a plane slips on that below. Its highest value is the unstable fault energy, and isn't a dislocation's Peierls barrier. On the straight path the atoms and the cell relax only along the normal. Its second half mirrors its first. On the free path they also relax sideways, at right angles to the vector. No atom relaxes along the vector, and the plane keeps its smallest cell, so a lower route may exist. The strain lies along the normal, with the plane's lattice held. Every functional's energy is at r²SCAN's constant normal stress, and counts the work done against that, which is most of the strain's effect, so their agreement on it says little.", "method": "r²SCAN, with plane waves and PAW, in a leaning periodic cell of 14 atoms with no vacuum, and one slip plane in its 21 Å. The learned potential PET-MAD mapped 143 shifts, up to 1.3 Å to either side of the straight path, in the unstrained neutral crystal. Its lowest route gave the free path's starts. The plane waves faded out smoothly about a cutoff of 360 eV, with Gaussian smearing of 0.05 eV, and energies are taken to zero width. It was relaxed on 7×7×1 k-points, and its energy is on 12×12×1. The DFT code's search for lower electronic states ran on each final structure, and included magnetic ones. HSE06, PBEsol and LDA repeated the highest points as single points on r²SCAN's structures, at 300, 300 and 300 eV. The structures were scaled by 0.994 for PBEsol and 0.983 for LDA, which brings the pure host to that functional's own volume. HSE06 took the coarser mesh, and its energies add r²SCAN's change from that to the finer one. There is no spin–orbit coupling, and no vibration or temperature. Neighbours are listed out to 2.85 Å, or to 1.22 times the nearest one's distance if that is more.", "known_errors": "The energy of slip hasn't been checked against measurements. Cells half as long again moved six curves' tops by 0.3% on average. A search on a wider grid, with about four times the points, found no lower unbroken path for any of 20 curves drawn at random. The effect of strain or of carriers hasn't been checked against measurements.", "geometry_r2SCAN": {"vector_in_the_printed_cells_ang": [1.906, -3.301, 0.0], "its_length_ang": 3.812, "gap_between_the_atomic_planes_ang": 2.301}, "straight_path": {"highest_energy_mJ_per_m2": {"r2SCAN": 997, "HSE06": 962, "PBEsol": 933, "LDA": 986}, "agreement": "The methods agree on the sign. They span 64, or 7% of their mean size.", "its_share_of_the_vector": 0.5, "steepest_slope_r2SCAN_GPa": 8.85, "curve_r2SCAN": {"share_of_the_vector": [0.071, 0.143, 0.214, 0.286, 0.357, 0.429, 0.5], "energy_mJ_per_m2": [29.7, 120, 273, 483, 721, 920, 997], "restoring_stress_GPa": [2.19, 4.46, 6.76, 8.53, 8.54, 5.49, 0.0], "expansion_along_the_normal_ang": [0.0, -0.01, -0.02, -0.02, -0.01, 0.01, 0.02], "gap_on_the_mesh_eV": [3.23, 3.16, 3.04, 2.88, 2.72, 2.59, 2.55], "shortest_distance_across_the_plane_ang": ["Zn–S 2.31", "Zn–S 2.33", "Zn–S 2.37", "Zn–S 2.44", "Zn–S 2.56", "Zn–S 2.72", "Zn–S 2.90"]}, "at_the_highest_point_r2SCAN": {"on_the_coarser_mesh_mJ_per_m2": 1001, "nearest_inequivalent_atoms": [{"element": "Zn", "height_ang": -4.19, "neighbours_ang": "1 S at 2.305, 3 S at 2.314", "bader_charge_e": 0.96}, {"element": "S", "height_ang": -1.88, "neighbours_ang": "1 Zn at 2.305, 3 Zn at 2.338", "bader_charge_e": -0.94}, {"element": "Zn", "height_ang": -1.09, "neighbours_ang": "3 S at 2.338", "bader_charge_e": 1.0}, {"element": "S", "height_ang": 1.09, "neighbours_ang": "3 Zn at 2.339", "bader_charge_e": -1.02}, {"element": "Zn", "height_ang": 1.89, "neighbours_ang": "1 S at 2.296, 3 S at 2.339", "bader_charge_e": 0.95}, {"element": "S", "height_ang": 4.18, "neighbours_ang": "1 Zn at 2.296, 3 Zn at 2.312", "bader_charge_e": -0.96}], "cell_ang": [[3.812, 0.0, 0.0], [1.906, 3.301, 0.0], [-0.953, -0.55, 21.153]], "atoms_ang": ["S 1.906 1.100 1.138", "Zn 3.812 2.201 1.850", "S 3.812 2.201 4.156", "Zn 0.000 0.000 4.870", "S 0.000 0.000 7.175", "Zn 1.906 1.100 7.964", "S 4.764 2.751 10.151", "Zn 0.953 0.550 10.944", "S 0.953 0.550 13.240", "Zn 2.859 1.650 13.948", "S 2.859 1.650 16.255", "Zn 4.764 2.751 16.967", "S 4.764 2.751 19.273", "Zn 0.953 0.550 19.985"]}}, "free_path": {"highest_energy_mJ_per_m2": {"r2SCAN": 802, "HSE06": 781, "PBEsol": 752, "LDA": 800}, "agreement": "The methods agree on the sign. They span 50, or 6% of their mean size.", "its_share_of_the_vector": 0.5, "curve_r2SCAN": {"share_of_the_vector": [0.071, 0.143, 0.214, 0.286, 0.357, 0.429, 0.5, 0.571, 0.643, 0.714, 0.786, 0.857, 0.929], "energy_mJ_per_m2": [29.5, 117, 257, 436, 620, 756, 802, 756, 620, 436, 257, 117, 29.5], "restoring_stress_GPa": [2.16, 4.24, 6.02, 6.96, 6.22, 3.46, 0.0, -3.46, -6.22, -6.96, -6.03, -4.24, -2.16], "expansion_along_the_normal_ang": [0.0, -0.01, -0.03, -0.06, -0.09, -0.12, -0.13, -0.12, -0.09, -0.06, -0.03, -0.01, 0.0], "move_to_the_side_ang": [-0.02, -0.08, -0.17, -0.3, -0.47, -0.65, -0.75, -0.65, -0.47, -0.3, -0.17, -0.08, -0.02], "gap_on_the_mesh_eV": [3.23, 3.16, 3.07, 2.98, 2.92, 2.83, 2.73, 2.83, 2.92, 2.98, 3.07, 3.16, 3.23], "shortest_distance_across_the_plane_ang": ["Zn–S 2.31", "Zn–S 2.33", "Zn–S 2.37", "Zn–S 2.43", "Zn–S 2.54", "Zn–S 2.70", "Zn–S 2.89", "Zn–S 2.70", "Zn–S 2.54", "Zn–S 2.43", "Zn–S 2.37", "Zn–S 2.33", "Zn–S 2.31"]}, "at_the_highest_point_r2SCAN": {"on_the_coarser_mesh_mJ_per_m2": 805, "nearest_inequivalent_atoms": [{"element": "Zn", "height_ang": -4.08, "neighbours_ang": "1 S at 2.304, 2 S at 2.312, 1 S at 2.317", "bader_charge_e": 0.96}, {"element": "S", "height_ang": -1.78, "neighbours_ang": "2 Zn at 2.302, 2 Zn at 2.339", "bader_charge_e": -0.94}, {"element": "Zn", "height_ang": -1.03, "neighbours_ang": "1 S at 2.300, 2 S at 2.339", "bader_charge_e": 1.02}, {"element": "S", "height_ang": 1.03, "neighbours_ang": "1 Zn at 2.321, 2 Zn at 2.358", "bader_charge_e": -1.04}, {"element": "Zn", "height_ang": 1.84, "neighbours_ang": "1 S at 2.294, 1 S at 2.321, 2 S at 2.358", "bader_charge_e": 0.96}, {"element": "S", "height_ang": 4.13, "neighbours_ang": "1 Zn at 2.294, 3 Zn at 2.312", "bader_charge_e": -0.96}], "cell_ang": [[3.812, 0.0, 0.0], [1.906, 3.301, 0.0], [-1.6, -0.924, 21.002]], "atoms_ang": ["S 2.020 1.166 1.225", "Zn 3.926 2.267 1.938", "S 3.930 2.269 4.243", "Zn 0.122 0.070 4.958", "S 0.075 0.043 7.261", "Zn 1.957 1.130 8.015", "S 4.207 2.429 10.069", "Zn 0.372 0.215 10.882", "S 0.423 0.244 13.175", "Zn 2.329 1.345 13.884", "S 2.326 1.343 16.190", "Zn 4.232 2.443 16.903", "S 4.232 2.443 19.208", "Zn 0.420 0.243 19.922"]}}, "perfect_crystal_r2SCAN": {"space_group": "F-43m (216)", "unstrained_cell_to_which_the_indices_refer": {"a_ang": 5.39, "b_ang": 5.39, "c_ang": 5.39, "alpha": 90.0, "beta": 90.0, "gamma": 90.0}, "bulk_modulus_at_fixed_shape_and_sites_GPa": 79, "unstrained_gap_eV": 2.71, "stress_xx_yy_zz_GPa_tension_positive": [-1.5, -1.5, -4.5], "atoms": [{"element": "S", "neighbours_ang": "1 Zn at 2.301, 3 Zn at 2.315", "bader_charge_e": -0.97}, {"element": "Zn", "neighbours_ang": "1 S at 2.301, 3 S at 2.315", "bader_charge_e": 0.97}]}, "run_times": ["r²SCAN relaxation of the perfect crystal, in the DFT code (2 atoms): 7 s on 8 vCPUs (AMD EPYC).", "a search of paths of slip on the learned potential PET-MAD (8 atoms): 25 s on 16 vCPUs (AMD EPYC).", "r²SCAN single points of the perfect crystal, in the DFT code (14 atoms): 31 s on 8 vCPUs (Intel Xeon).", "r²SCAN relaxations and single points along a slip, in the DFT code, 3 runs (14 atoms): 40 to 413 s each on 16 vCPUs (Intel Xeon 6975P-C).", "HSE06 single points on r²SCAN's structures, in the DFT code (14 atoms): 125 s on 16 vCPUs (Intel Xeon 6975P-C).", "PBEsol search for the perfect crystal's volume, in the DFT code (2 atoms): 4 s on 8 vCPUs (AMD EPYC).", "PBEsol single points on r²SCAN's structures, in the DFT code (14 atoms): 24 s on 16 vCPUs (Intel Xeon).", "LDA search for the perfect crystal's volume, in the DFT code (2 atoms): 4 s on 8 vCPUs (AMD EPYC).", "LDA single points on r²SCAN's structures, in the DFT code (14 atoms): 25 s on 16 vCPUs (Intel Xeon)."]}